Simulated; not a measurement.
{"material": "P-4m2 InGaP₂(100) [zincblende (110)] on P-4m2 AlGaAs₂(100) [zincblende (110)]", "family": "junctions of semiconductors and insulators", "design": {"substrate": "AlGaAs2", "film": "InGaP2", "fit": 1}, "method": "One abrupt interface between two stoichiometric slabs in vacuum, at 0 K, with the film strained to the substrate. Indices are on the axes of each space group's standard setting. Each crystal was relaxed beforehand in r²SCAN+rVV10 in VASP. The learned potential PET-MAD ranked its faces and endings, and with D3 chose the arrangement, and but for magnetic metals and some other magnets set the film's thinning and inner displacements and each slab's far face, which DFT holds as they are. r²SCAN+rVV10 in our DFT code (PAW, 480 eV, dipole correction) relaxed up to 6 Å on each side of the interface, and the same atoms of each slab alone, for up to three pairs of endings. The values are those of the pair with the highest work of separation less the cost of its two cuts, which is the potential's less what the bare slabs gain in DFT. Band edges are those of the unstrained bulk crystals in HSE06, plus any spin–orbit shift from r²SCAN in VASP, lined up by the atoms' potentials in each slab's middle, and followed to the interface along any field there.", "check_against_measurements": {"summary": "The valence offsets were compared with published measurements on 103 pairs, whatever face was measured, and the conduction offsets on 40, many of them derived from measured gaps. They were 0.91 and 0.93 eV off (root mean square). Half of the valence offsets were within 0.38 eV, but 19 missed by over 1 eV, and the worst by 3.9 eV. Sorted afterwards, those with a face that is said to be made neutral by a partly filled plane, or with a warning of a field, did no better than predicting no change, and those with a gap of over 6 eV were about 1.2 eV off. The work and the dipole are unchecked. About a fifth of the library was added after this comparison: most of its magnets, ordered alloys and semimetals, every crystal of over 24 atoms, and those with Pr, Nd or a noble gas.", "properties": {"valence offset": {"bar": "missed, with a mean error in a change of 0.92 eV, against a bar of 0.35 and 1.76 for predicting no change", "least_change_taken_as_resolved": "0.95 eV"}, "conduction offset": {"bar": "missed, with a mean error in a change of 0.70 eV, against a bar of 0.35 and 1.42 for predicting no change", "least_change_taken_as_resolved": "0.95 eV"}}}, "warnings": ["Under this face, AlGaAs₂'s ordered cell has planes with unlike shares of Ga and Al, where a random alloy's are alike. So its bare levels and the values belong to this ordering and ending, and needn't be the alloy's.", "Under this face, InGaP₂'s ordered cell has planes with unlike shares of In and Ga, where a random alloy's are alike. So its bare levels and the values belong to this ordering and ending, and needn't be the alloy's.", "AlGaAs₂ is a small ordered cell, which stands for a crystal whose mixed atoms are usually disordered. Its gap and band edges may differ from a random one's by a few tenths of an eV.", "InGaP₂ is a small ordered cell, which stands for a crystal whose mixed atoms are usually disordered. Its gap and band edges may differ from a random one's by a few tenths of an eV.", "Nothing tests how far the two crystals would react in time, or whether this interface could be grown. Other faces, endings or oxygen contents can give very different values."], "substrate": {"formula": "AlGaAs2", "space_group": "P-4m2", "lattice_lengths_A": [3.996, 3.996, 5.672], "face": "(100)", "cells_in_the_ending": 1, "outer_planes_before_relaxing": "AlAs, GaAs at 2.0 Å", "on_the_relaxed_bare_face": "each element's outermost atom lies at a depth of 0.0 Å for As, 0.7 Å for Al and 2.2 Å for Ga", "hse06_gap_eV": 1.75, "r2scan_rvv10_gap_without_spin_orbit_coupling_eV": 1.46, "spin_orbit_coupling_included": true, "bare_ionisation_energy_eV": 5.42, "bare_electron_affinity_eV": 3.67}, "film": {"formula": "InGaP2", "space_group": "P-4m2", "lattice_lengths_A": [3.985, 3.985, 5.709], "face": "(100)", "cells_in_the_ending": 1, "outer_planes_before_relaxing": "GaP, InP at 2.0 Å", "on_the_relaxed_bare_face": "each element's outermost atom lies at a depth of 0.0 Å for P, 0.7 Å for Ga and 2.1 Å for In", "note": "The lattice lengths are the unstrained crystal's, and the bare levels the strained film's.", "hse06_gap_eV": 1.78, "r2scan_rvv10_gap_without_spin_orbit_coupling_eV": 1.39, "spin_orbit_coupling_included": true, "bare_ionisation_energy_eV": 5.76, "bare_electron_affinity_eV": 3.98}, "fit": "1 cell of InGaP₂(100) on 1 of AlGaAs₂(100), with [010] along [010], in 22.7 Å² and 48 atoms; the film is strained by +0.3% and −0.7% in the plane and +0.3% along its normal", "values": {"valence_offset_eV": -0.11, "conduction_offset_eV": -0.08, "work_of_separation_J_per_m2": 2.0, "shortest_distance_across_A": 2.36, "interface_dipole_eV": 0.23, "alignment": "between types I and II, as the two conduction edges are nearly level"}, "standard_errors": {"work_of_separation_J_per_m2": 0.03, "valence_offset_eV": 0.01, "conduction_offset_eV": 0.01, "interface_dipole_eV": 0.18, "shortest_distance_across_A": 0.01}, "definitions": {"valence_offset_eV": "The film's valence edge less the substrate's.", "conduction_offset_eV": "The film's conduction edge less the substrate's.", "work_of_separation_J_per_m2": "The energy to part the interface into two relaxed slabs, with the film still strained.", "shortest_distance_across_A": "The shortest distance between an atom of the substrate and one of the film.", "interface_dipole_eV": "How far joining raises the film's levels against the substrate's, from where a common vacuum level puts them.", "standard_errors": "Rough allowances for tied endings, a field in a slab, charge in r²SCAN's bands or a semimetal's gap on the k-mesh. They aren't statistical, and leave out the method's own error."}, "search": ["the learned potential PET-MAD, with D3's dispersion, relaxed 64 placings of 4 pairs of endings, and has a work of separation of 1.98 J/m² for this one", "AlGaAs₂ ends, before relaxing and in one cell of its face, in AlAs, GaAs at 2.0 Å", "InGaP₂ ends, before relaxing and in one cell of its face, in GaP, InP at 2.0 Å", "AlGaAs₂'s indices are on its ordered cell's axes, and its (100) is the (110) face of its parent zincblende", "InGaP₂'s indices are on its ordered cell's axes, and its (100) is the (110) face of its parent zincblende"], "other_endings": ["in the same DFT with InGaP₂ ending in InP, GaP at 2.0 Å, which ranks 0.05 J/m² behind: valence offset −0.14 eV, conduction offset −0.11 eV, dipole −0.14 eV and work of separation 1.95 J/m², with a bare ionisation energy of 5.41 eV for InGaP₂ and P–Al nearest across (its joined cell's furthest atom, of As, moved 0.08 Å)", "in the same DFT with AlGaAs₂ ending in GaAs, AlAs at 2.0 Å, which ranks 0.19 J/m² behind: valence offset −0.11 eV, conduction offset −0.08 eV, dipole +0.13 eV and work of separation 1.82 J/m², with a bare ionisation energy of 5.52 eV for AlGaAs₂ and P–Ga nearest across (its joined cell's furthest atom, of P, moved 0.06 Å)", "another pair of endings ties with the first, in this ranking or in the potential's alone, so its values could have come first"], "bonding": "shortest distance across 2.36 Å (P–Al, the film's atom first); contacts within 1.17 times their covalent radii and 0.7 Å of both atoms' shortest: P–Al 4.4 per nm² at 2.36 Å, Ga–As 4.4 per nm² at 2.46 Å", "structure": {"cell_A": [[3.996, 0.0, 0.0], [0.0, 5.672, 0.0], [0.0, 0.0, 60.48]], "symbols": "Ga As Al As Ga As Al As Ga As Al As Ga As Al As Ga As Al As Ga As Al As In P Ga P In P Ga P In P Ga P In P Ga P In P Ga P In P Ga P", "substrate_atoms": 24, "positions_from_the_learned_potential_A": [[3.99, 5.25, 7.8], [1.99, 4.08, 7.11], [2.0, 2.85, 9.24], [3.99, 1.43, 9.36], [0.0, 5.65, 11.36], [2.0, 4.22, 11.32], [2.0, 2.84, 13.34], [0.0, 1.42, 13.34], [0.0, 0.0, 15.34], [2.0, 4.25, 15.34], [2.0, 2.84, 17.33], [0.0, 1.42, 17.33], [0.0, 0.0, 19.33], [2.0, 4.25, 19.33], [2.0, 2.84, 21.33], [0.0, 1.42, 21.33], [0.0, 0.0, 23.33], [2.0, 4.25, 23.33], [2.0, 2.83, 25.32], [0.0, 1.42, 25.32], [0.01, 0.0, 27.33], [2.01, 4.25, 27.31], [2.01, 2.83, 29.3], [0.01, 1.42, 29.34], [2.02, 2.31, 52.81], [0.03, 0.96, 53.37], [0.03, 5.54, 51.25], [2.03, 4.24, 51.22], [2.02, 2.7, 49.18], [0.03, 1.15, 49.22], [0.02, 5.55, 47.21], [2.02, 4.26, 47.21], [2.02, 2.72, 45.21], [0.02, 1.17, 45.21], [0.02, 5.55, 43.21], [2.02, 4.26, 43.22], [2.02, 2.72, 41.22], [0.02, 1.17, 41.22], [0.02, 5.55, 39.22], [2.02, 4.26, 39.22], [2.02, 2.72, 37.22], [0.02, 1.17, 37.22], [0.02, 5.54, 35.24], [2.02, 4.25, 35.21], [2.02, 2.72, 33.2], [0.02, 1.18, 33.26], [0.02, 5.57, 31.28], [2.01, 4.25, 31.18]], "relaxed_positions_A": [[3.99, 5.25, 7.8], [1.99, 4.08, 7.11], [2.0, 2.85, 9.24], [3.99, 1.43, 9.36], [0.0, 5.65, 11.36], [2.0, 4.22, 11.32], [2.0, 2.84, 13.34], [0.0, 1.42, 13.34], [0.0, 0.0, 15.34], [2.0, 4.25, 15.34], [2.0, 2.84, 17.33], [0.0, 1.42, 17.33], [0.0, 0.0, 19.33], [2.0, 4.25, 19.33], [2.0, 2.84, 21.33], [0.0, 1.42, 21.33], [0.0, 0.0, 23.33], [2.0, 4.25, 23.33], [2.0, 2.83, 25.32], [0.0, 1.42, 25.33], [0.01, -0.0, 27.33], [2.01, 4.25, 27.31], [2.01, 2.83, 29.31], [0.01, 1.41, 29.34], [2.02, 2.31, 52.84], [0.02, 0.96, 53.4], [0.02, 5.54, 51.28], [2.02, 4.24, 51.25], [2.02, 2.7, 49.21], [0.02, 1.15, 49.25], [0.02, 5.55, 47.24], [2.02, 4.26, 47.24], [2.01, 2.72, 45.24], [0.02, 1.17, 45.24], [0.02, 5.55, 43.24], [2.02, 4.26, 43.24], [2.01, 2.72, 41.25], [0.02, 1.17, 41.25], [0.02, 5.55, 39.25], [2.02, 4.26, 39.25], [2.01, 2.72, 37.25], [0.02, 1.17, 37.25], [0.02, 5.54, 35.26], [2.01, 4.25, 35.23], [2.01, 2.72, 33.21], [0.01, 1.18, 33.28], [0.01, 5.57, 31.29], [2.01, 4.26, 31.19]], "largest_force_eV_per_A": 0.015}, "run_times": ["structure search with the learned potential PET-MAD and D3 (48 atoms): 111 s on 16 vCPUs (AMD EPYC).", "r²SCAN+rVV10 potentials and edges of a bulk crystal in our DFT code, 2 runs (4 atoms): 5 to 7 s each on 16 vCPUs (AMD EPYC, Intel Xeon).", "HSE06 band edges of a bulk crystal in our DFT code, 2 runs (4 atoms): 8 to 9 s each on 16 vCPUs (AMD EPYC).", "r²SCAN+rVV10 relaxation of a slab in our DFT code, 7 runs (24 to 48 atoms): 40 to 91 s each on 16 vCPUs (AMD EPYC).", "r²SCAN+rVV10 single point of a slab in our DFT code, 7 runs (24 to 48 atoms): 16 to 46 s each on 16 vCPUs (AMD EPYC, Intel Xeon)."]}